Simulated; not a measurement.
{"formula": "KPbPO4", "space_group": "Pnma", "property": "Bader charges", "method": {"name": "r²SCAN, with Bader's analysis of the density", "program": "our DFT code", "known_error": "In our tests on over 100 crystals, our DFT code's and VASP's mean charges of an element differed by 0.01 e in the median, and by about 0.3 e at most, in perchlorates, where our DFT code's match a calculation with all the electrons."}, "notes": ["A Bader charge is not an oxidation state: in a salt it's usually smaller, and in an alloy it also counts how the atoms share the space.", "Our own script averages the atoms' charges, and gives any maximum of the density on a bond between two like atoms of a non-metal or metalloid to those atoms.", "The values leave out spin–orbit coupling.", "The remaining notes are on the crystal's structure and ground state.", "The gap in r²SCAN is typically 20 to 30% too narrow, by our tests.", "With spin–orbit coupling a gap in r²SCAN is usually too narrow, so it needn't be nearer the real one than the gap without."], "values": {"mean_charges_e": {"K": 0.87, "Pb": 1.5, "P": 3.84, "O": -1.55}, "mean_basin_volumes_Å3": {"K": 18.5, "Pb": 21.4, "P": 2.8, "O": 15.7}}, "structure": {"cell": {"a": 7.453, "b": 5.674, "c": 9.983}, "sites": [["K", "4c", 0.1496, 0.25, 0.0811], ["Pb", "4c", 0.492, 0.25, 0.8131], ["P", "4c", 0.2094, 0.25, 0.4178], ["O", "4c", 0.0036, 0.25, 0.4417], ["O", "4c", 0.3073, 0.25, 0.5538], ["O", "8d", 0.2392, 0.527, 0.8368]], "relaxed_in": "r²SCAN", "starting_structure": "a guess, made by putting other elements into another crystal's structure, and relaxing or resizing it with learned potentials"}, "ground_state": {"method": "r²SCAN", "program": "our DFT code", "energy_above_hull_meV_per_atom": 0, "magnetic_order": "none"}, "run_times": {"this_property": ["Our DFT code, r²SCAN single point with Bader charges (28 atoms, 90 k-points): 28 s on 16 vCPUs (Intel Xeon)."]}}